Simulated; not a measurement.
{"subject": "Segregation of Ru to the Σ7 (321)[-111] symmetric tilt boundary of Cu (fcc)", "series": ["Guests at the Σ7 (321)[-111] symmetric tilt boundary of Cu (fcc), in which the guest changes", "Ru at the grain boundaries of Cu (fcc), in which the boundary changes", "Ru at the Σ7 (321)[-111] symmetric tilt boundary of fcc metals, in which the host changes"], "method": "Plane-wave PAW r²SCAN, at a cutoff of 450 eV, with no spin–orbit coupling, zero-point energy or entropy. The periodic cell has 200 sites and one guest for every 0.96 nm² of the boundary, 9.1 Å from its images. Its size is fixed, and its second boundary, whose atoms are held, is 12.2 Å away. The learned potential PET-MAD proposed forms at the boundary from 30 starts. r²SCAN relaxed 7 of those forms, mostly the likeliest to be lowest. The perfect crystal, in a cell of 108 sites, was searched likewise. The starts had the guest both on sites and in holes, and an atom that it replaces goes to the perfect crystal. A guest beside a vacancy wasn't tried, and a large one may lie lower there. Relaxations ran to 0.015 eV/Å, looser than the program's default, on 4 k-points with a Gaussian smearing of 0.25 eV. Each energy is a single point on 26 k-points, at a smearing of 0.15 eV, with a search for lower electronic states, extrapolated to no smearing. In those the program solves a few k-points and interpolates to the rest, which isn't its default, and the search's trials take a coarser mesh. The other cells' meshes are about as dense. The other methods are such single points on r²SCAN's lowest structures, scaled to their own volume of Cu: PBEsol (360 eV, lengths × 0.9964) and RPBE (360 eV, lengths × 1.0269). Neighbours are an element's atoms up to 1.25 times as far as its nearest. A segregation energy is a form's energy less that of the guest's lowest form in the perfect crystal, so a negative one means that the boundary binds it. Whether the guest would dissolve or precipitate isn't tested.", "known_errors": "In our tests on 14 cases in metals, twice the area moved the lowest segregation energy by 0.04 eV on average (6% of the mean size, and at most 0.20 eV), and the change in the work of separation by 0.05 eV on average (5% of the mean size, and at most 0.39 eV). Harder searches on other potentials found a form over 0.05 eV lower, in the bulk or at the boundary, in none of 40 random cases, and on the faces in 1 of 40.", "lab_check": "This sort missed its lab check, of segregation energies in metals. Differences between guests' enthalpies in one metal were off by 0.43 eV, or 139% of their measured size. The median of three of our higher-energy boundaries stood for a polycrystal. Ours is the lowest site's energy at 0 K, while a measurement is made hot, and averages over many sites.", "clean_boundary": {"method": "r²SCAN", "crystal": "fcc", "sigma": 7, "disorientation_deg": 38.21, "energy_J_m2": 0.951, "excess_volume_A": 0.25, "work_of_separation_J_m2": 2.79, "roomiest_hole_radius_A": 1.97, "roomiest_hole_radius_in_the_bulk_A": 1.79, "repeat_in_coincidence_cells": 1, "found_by": "A search of 1,609 trials on interatomic potentials, ranked by the learned PET-MAD, varied the grains' slide, the boundary's number of atoms and its repeat, at the crystal's composition. r²SCAN relaxed the lowest candidates, and this is the lowest of those that ended soundly, or the simplest that ties with it."}, "in_the_perfect_crystal": [{"form": "in place of Cu", "r²SCAN": {"site_without_the_guest": {"neighbours": "12 Cu at a mean 2.53 Å", "Voronoi_volume_A3": 11.4}, "guest_to_neighbours_A": {"Cu": [2.55, 2.55, 2.56, 2.56, 2.56, 2.56, 2.56, 2.56, 2.56, 2.56, 2.56, 2.56]}, "guest_Voronoi_volume_A3": 11.8, "largest_move_of_the_host_A": 0.03, "guest_Bader_charge_e": -0.25, "guest_Hirshfeld_moment_muB": 0.0}, "PBEsol": {"guest_Hirshfeld_moment_muB": 0.0}, "RPBE": {"guest_Hirshfeld_moment_muB": 0.0}}], "at_the_boundary": [{"form": "in place of Cu, 0.8 Å from the plane (the roomiest site)", "such_places_per_nm2": 4.18, "r²SCAN": {"site_without_the_guest": {"neighbours": "12 Cu at a mean 2.64 Å", "Voronoi_volume_A3": 13.2}, "guest_to_neighbours_A": {"Cu": [2.5, 2.59, 2.59, 2.6, 2.6, 2.62, 2.64, 2.68, 2.74, 2.79, 2.81, 2.84, 3.07]}, "guest_Voronoi_volume_A3": 13.5, "largest_move_of_the_host_A": 0.07, "guest_Bader_charge_e": -0.13, "guest_Hirshfeld_moment_muB": 0.77, "segregation_energy_eV": -0.15}, "PBEsol": {"guest_Hirshfeld_moment_muB": 0.0}, "RPBE": {"guest_Hirshfeld_moment_muB": 0.0}}, {"form": "in place of Cu, 1.8 Å from the plane", "such_places_per_nm2": 4.18, "r²SCAN": {"site_without_the_guest": {"neighbours": "12 Cu at a mean 2.59 Å", "Voronoi_volume_A3": 12.4}, "guest_to_neighbours_A": {"Cu": [2.52, 2.52, 2.53, 2.53, 2.59, 2.59, 2.63, 2.64, 2.66, 2.69, 2.72, 2.75, 3.04]}, "guest_Voronoi_volume_A3": 12.7, "largest_move_of_the_host_A": 0.06, "guest_Bader_charge_e": -0.2, "guest_Hirshfeld_moment_muB": 0.0, "segregation_energy_eV": -0.13}}, {"form": "in place of Cu, 3.0 Å from the plane", "such_places_per_nm2": 4.18, "r²SCAN": {"site_without_the_guest": {"neighbours": "12 Cu at a mean 2.55 Å", "Voronoi_volume_A3": 11.7}, "guest_to_neighbours_A": {"Cu": [2.48, 2.52, 2.53, 2.53, 2.56, 2.59, 2.59, 2.6, 2.6, 2.62, 2.62, 2.71]}, "guest_Voronoi_volume_A3": 12.1, "largest_move_of_the_host_A": 0.06, "guest_Bader_charge_e": -0.22, "guest_Hirshfeld_moment_muB": 0.0, "segregation_energy_eV": -0.09}}, {"form": "in place of Cu, 3.4 Å from the plane", "such_places_per_nm2": 4.18, "r²SCAN": {"site_without_the_guest": {"neighbours": "12 Cu at a mean 2.54 Å", "Voronoi_volume_A3": 11.6}, "guest_to_neighbours_A": {"Cu": [2.51, 2.55, 2.55, 2.55, 2.56, 2.57, 2.58, 2.59, 2.6, 2.61, 2.61, 2.62]}, "guest_Voronoi_volume_A3": 12.0, "largest_move_of_the_host_A": 0.08, "guest_Bader_charge_e": -0.22, "guest_Hirshfeld_moment_muB": 0.0, "segregation_energy_eV": -0.05}}, {"form": "in place of Cu, 0.5 Å from the plane", "such_places_per_nm2": 4.18, "r²SCAN": {"site_without_the_guest": {"neighbours": "12 Cu at a mean 2.59 Å", "Voronoi_volume_A3": 12.3}, "guest_to_neighbours_A": {"Cu": [2.49, 2.5, 2.51, 2.58, 2.59, 2.63, 2.63, 2.64, 2.65, 2.65, 2.67, 2.79]}, "guest_Voronoi_volume_A3": 12.7, "largest_move_of_the_host_A": 0.09, "guest_Bader_charge_e": -0.22, "guest_Hirshfeld_moment_muB": 0.0, "segregation_energy_eV": -0.04}}, {"form": "in place of Cu, 1.1 Å from the plane", "such_places_per_nm2": 4.18, "r²SCAN": {"site_without_the_guest": {"neighbours": "11 Cu at a mean 2.56 Å", "Voronoi_volume_A3": 12.2}, "guest_to_neighbours_A": {"Cu": [2.42, 2.5, 2.5, 2.53, 2.58, 2.6, 2.6, 2.62, 2.67, 2.75, 2.79, 2.96]}, "guest_Voronoi_volume_A3": 12.8, "largest_move_of_the_host_A": 0.15, "guest_Bader_charge_e": -0.19, "guest_Hirshfeld_moment_muB": 0.44, "segregation_energy_eV": 0.13}}, {"form": "in place of Cu, 0.4 Å from the plane (the tightest site)", "such_places_per_nm2": 4.18, "r²SCAN": {"site_without_the_guest": {"neighbours": "10 Cu at a mean 2.47 Å", "Voronoi_volume_A3": 11.3}, "guest_to_neighbours_A": {"Cu": [2.38, 2.43, 2.43, 2.46, 2.49, 2.49, 2.51, 2.53, 2.61, 2.79]}, "guest_Voronoi_volume_A3": 12.1, "largest_move_of_the_host_A": 0.1, "guest_Bader_charge_e": -0.27, "guest_Hirshfeld_moment_muB": 0.0, "segregation_energy_eV": 0.43}}], "lowest_form": {"segregation_energy_eV": {"r²SCAN": -0.15, "PBEsol": -0.14, "RPBE": -0.03}, "agreement": "In r²SCAN and PBEsol the boundary binds the guest. In RPBE the value is within 0.05 eV of zero. They span 0.12 eV, or 80% of the largest."}, "cohesion": {"method": "The cell is parted at the weakest cut that was found for the clean boundary (others may be as weak) by 13 Å of vacuum, with a dipole correction, and relaxed. The change in the work of separation is the guest's energy on the faces less that in its lowest form at the boundary (Rice and Wang's measure), so a positive one strengthens it and a negative one embrittles it. This is ideal brittle parting, with no plasticity, and it matters only as far as the guest gathers there. r²SCAN relaxed 4 of the potential's forms on the faces.", "lab_check": "This sort passed its lab check, of the sign of a guest's effect on cohesion in metals. Most of those measurements are loose, and the size of the change is unchecked.", "with_the_guest_in_its_lowest_form_on_or_just_under_either_face": {"form": "in place of Cu, 2.2 Å beneath the outermost plane of a face", "r²SCAN": {"site_without_the_guest": {"neighbours": "12 Cu at a mean 2.52 Å", "Voronoi_volume_A3": 11.3}, "guest_to_neighbours_A": {"Cu": [2.42, 2.51, 2.55, 2.55, 2.56, 2.56, 2.56, 2.58, 2.58, 2.58, 2.58, 2.59]}, "guest_Voronoi_volume_A3": 11.7, "largest_move_of_the_host_A": 0.09, "guest_Bader_charge_e": -0.21, "guest_Hirshfeld_moment_muB": 0.0, "change_in_work_function_eV": -0.06, "segregation_energy_eV": -0.04}, "PBEsol": {"guest_Hirshfeld_moment_muB": 0.0}, "RPBE": {"guest_Hirshfeld_moment_muB": 0.0}, "change_in_work_of_separation_eV_per_guest": {"r²SCAN": 0.11, "PBEsol": 0.11, "RPBE": -0.01}, "at_this_coverage": {"r²SCAN": {"J_m2": 0.02, "percent_of_the_clean_work": 0.7}}, "agreement": "In r²SCAN and PBEsol it raises the work of separation of the boundary. In RPBE the value is within 0.05 eV of zero. They span 0.12 eV, or 109% of the largest."}, "with_the_guest_left_where_that_cut_finds_it": {"form": "in place of Cu, 0.8 Å beneath the outermost plane of a face, though open to the vacuum", "r²SCAN": {"site_without_the_guest": {"neighbours": "9 Cu at a mean 2.51 Å"}, "guest_to_neighbours_A": {"Cu": [2.49, 2.53, 2.53, 2.53, 2.53, 2.54, 2.54, 2.55, 2.55]}, "largest_move_of_the_host_A": 0.06, "guest_Bader_charge_e": -0.18, "guest_Hirshfeld_moment_muB": 0.85, "change_in_work_function_eV": 0.06, "segregation_energy_eV": 0.36}, "PBEsol": {"guest_Hirshfeld_moment_muB": 0.0}, "RPBE": {"guest_Hirshfeld_moment_muB": 0.0}, "change_in_work_of_separation_eV_per_guest": {"r²SCAN": 0.51, "PBEsol": 0.55, "RPBE": 0.44}, "at_this_coverage": {"r²SCAN": {"J_m2": 0.09, "percent_of_the_clean_work": 3.1}}, "agreement": "The methods agree on the sign. In r²SCAN, PBEsol and RPBE it raises the work of this parting, which isn't the easiest. They span 0.11 eV, or 20% of the largest."}}, "structure": {"about": "The lowest form at the boundary, relaxed in r²SCAN, in Å, from the guest outwards. The boundary is normal to z.", "cell": [[8.258, -3.862, 0.0], [8.258, 7.724, 0.0], [0.0, 0.0, 24.392]], "atoms": "Ru 0.00 0.00 0.00; Cu -2.18 -1.19 0.33; Cu 1.99 0.97 -1.34; Cu -2.24 1.28 0.22; Cu 1.62 0.91 1.81; Cu -0.10 2.42 -0.95; Cu -0.15 -2.61 0.22; Cu 1.97 -1.48 -0.95; Cu 1.72 -1.50 1.40; Cu -0.34 2.34 1.39; Cu -0.11 -1.70 -2.20; Cu -0.08 0.73 -2.72; Cu -2.14 -0.31 -1.84; Cu -0.48 -1.63 2.56; Cu -0.47 0.77 3.22; Cu 2.00 2.69 0.32; Cu -2.53 -0.24 2.41; Cu -2.18 2.16 -2.21; Cu -2.17 -2.91 -1.33; Cu 1.98 -0.64 -3.27; Cu 1.57 -0.63 3.75; Cu 3.99 1.28 0.21; Cu 4.05 -1.16 0.33; Cu -2.54 2.23 2.59; Cu -2.55 -2.98 1.79; Cu -2.05 3.85 -0.06; Cu 3.67 -0.25 2.41; Cu 4.06 -0.30 -1.86; Cu 1.99 3.56 -1.87; Cu -4.23 0.96 -1.33; Cu -0.08 -4.17 -1.86; Cu 1.98 1.85 -3.71; Cu -4.25 -1.48 -0.94; Cu -0.09 3.23 -3.28; Cu 1.98 -3.13 -2.75; Cu 1.60 3.61 2.41; Cu -2.15 -2.01 -3.70; Cu -2.15 0.49 -4.18; Cu -0.09 -0.90 -4.65; Cu 1.59 -3.09 3.23; Cu -0.48 -4.11 2.41; Cu 1.61 1.87 4.17; Cu -4.49 -1.51 1.40; Cu -0.49 3.23 3.75; Cu 3.66 2.23 2.59; Cu -4.60 0.90 1.78; Cu -0.10 4.84 -1.34; Cu -0.07 -5.05 0.33; Cu 4.02 2.17 -2.22; Cu -0.47 4.74 1.79; Cu -0.49 -0.87 5.11; Cu -2.53 -1.99 4.15; Cu -2.54 0.54 4.69; Cu -0.08 1.56 -5.14; Cu -4.22 -0.64 -3.27; Cu -0.08 -3.36 -4.19; Cu 4.14 3.85 -0.06; Cu -0.47 -3.32 4.68; Cu 4.04 0.50 -4.20; Cu -0.47 1.59 5.62; Cu 3.67 -2.00 4.15; Cu -4.21 1.85 -3.70; Cu -4.21 -3.13 -2.75; Cu -2.15 2.96 -4.66; Cu -2.15 -4.50 -3.27; Cu 1.98 -2.29 -5.14; Cu 3.65 0.54 4.69; Cu -4.62 -0.63 3.74; Cu 1.98 0.20 -5.64; Cu -6.19 -0.02 -0.07; Cu 1.60 -2.26 5.63; Cu 1.59 0.23 6.11; Cu 1.98 4.36 -4.20; Cu -2.55 -4.49 3.75; Cu -4.61 -3.09 3.25; Cu -2.55 2.98 5.12; Cu 5.85 2.34 1.40; Cu -2.14 -1.18 -6.09; Cu 6.09 2.38 -0.94; Cu 1.59 4.40 4.69; Cu 5.73 0.77 3.25; Cu 6.11 0.73 -2.75; Cu 4.04 2.96 -4.66; Cu -6.34 -2.60 0.21; Cu -6.31 -1.70 -2.22; Cu 1.99 2.69 -6.10; Cu -0.08 4.06 -5.65; Cu 3.65 2.99 5.13; Cu -4.21 -2.29 -5.14; Cu -2.15 1.31 -6.57; Cu -4.21 0.20 -5.64; Cu -0.08 -2.55 -6.57; Cu -2.15 -3.66 -5.65; Cu -0.07 -0.08 -7.08; Cu -2.54 -1.15 6.55; Cu 1.59 2.71 6.56; Cu -6.68 -1.64 2.58; Cu -0.48 4.09 6.11; Cu 4.05 -1.18 -6.09; Cu -0.48 -2.52 7.05; Cu -2.54 -3.63 6.11; Cu -0.47 -0.05 7.54; Cu 3.66 -1.15 6.55; Cu -4.60 -2.26 5.63; Cu -2.54 1.34 7.06; Cu -4.61 0.23 6.11; Cu 4.04 1.31 -6.57; Cu -6.28 -0.90 -4.66; Cu -0.08 2.37 -7.51; Cu -0.08 -5.04 -6.09; Cu 1.99 -1.49 -7.51; Cu 3.65 1.34 7.06; Cu 6.11 1.57 -5.14; Cu 5.72 1.60 5.63; Cu -0.47 -5.01 6.55; Cu 1.59 -1.44 8.00; Cu -2.13 3.79 -7.08; Cu 1.97 1.04 -8.04; Cu -0.48 2.42 8.00; Cu -6.68 -0.88 5.12; Cu 1.59 -3.91 7.54; Cu 1.59 1.06 8.49; Cu -2.12 -0.32 -8.45; Cu -4.20 -1.49 -7.51; Cu -2.15 -2.82 -8.04; Cu 4.06 3.79 -7.08; Cu 7.80 1.87 4.16; Cu -0.07 -1.72 -8.96; Cu -4.22 1.04 -8.04; Cu 8.17 1.85 -3.71; Cu 3.66 3.82 7.54; Cu -2.53 -0.31 8.93; Cu -2.54 -2.80 8.49; Cu -4.60 -1.44 8.00; Cu 2.01 3.54 -8.45; Cu 4.08 -0.33 -8.45; Cu -0.09 4.90 -8.04; Cu -0.05 -4.19 -8.45; Cu -6.28 -2.55 -6.57; Cu -6.26 -0.07 -7.08; Cu -2.14 2.14 -8.96; Cu 5.72 -0.05 7.54; Cu -0.48 -1.68 9.45; Cu -0.07 0.68 -9.62; Cu 3.66 -0.31 8.93; Cu -4.61 1.06 8.49; Cu 1.59 3.55 8.93; Cu -0.48 4.93 8.49; Cu -0.47 -4.17 8.92; Cu 6.12 2.37 -7.51; Cu 1.99 -0.70 -9.79; Cu -0.45 0.75 9.99; Cu -2.54 2.18 9.45; Cu -6.67 -2.52 7.06; Cu 4.06 2.14 -8.96; Cu 5.72 2.42 8.00; Cu -0.08 3.16 -9.79; Cu 1.99 -3.18 -9.62; Cu 3.65 2.18 9.45; Cu 1.58 -0.64 10.34; Cu 1.61 -3.11 9.99; Cu -4.20 -0.70 -9.79; Cu -2.14 -1.85 -10.41; Cu 1.99 2.01 -10.41; Cu -0.49 3.22 10.33; Cu -4.20 -3.18 -9.62; Cu -2.14 -4.57 -9.79; Cu -2.27 0.55 -10.80; Cu -6.27 -1.72 -8.96; Cu 1.59 1.95 10.87; Cu -0.21 -3.31 -10.80; Cu -2.54 -1.91 10.87; Cu 4.05 -1.85 -10.41; Cu -4.62 -0.64 10.34; Cu -4.58 -3.11 9.99; Cu 6.12 0.68 -9.62; Cu 3.92 0.55 -10.80; Cu 5.74 0.75 9.99; Cu -2.53 0.54 11.25; Cu -2.55 -4.50 10.34; Cu 3.66 -1.91 10.87; Cu -6.67 -1.68 9.45; Cu -0.47 -3.33 11.25; Cu 1.85 4.41 -10.80; Cu 3.66 0.54 11.25; Cu -0.08 -5.71 -10.41; Cu 1.56 0.22 -11.86; Cu -0.43 1.65 -11.98; Cu -0.58 -0.93 12.12; Cu 1.59 4.40 11.25; Cu 1.63 -2.22 -11.98; Cu -0.51 4.08 -11.86; Cu -2.57 -3.64 -11.86; Cu -4.64 0.22 -11.86; Cu -2.65 2.93 12.12; Cu 3.55 2.93 12.12; Cu -4.56 -2.22 -11.98; Cu 5.76 1.65 -11.98; Cu 7.78 1.95 10.87; Cu -6.78 -0.93 12.12"}, "run_times": ["relaxations with the learned potential PET-MAD, which propose the guest's sites, 3 runs (108 to 200 atoms): 154 to 247 s each on 16 vCPUs (AMD EPYC).", "r²SCAN relaxation, 4 runs (108 to 109 atoms): 95 to 353 s each on 8 vCPUs (AMD EPYC).", "r²SCAN single point, with a search for lower electronic states, in the DFT code (108 atoms): 354 s on 16 vCPUs (AMD EPYC).", "r²SCAN single point, with a search for lower electronic states, in the DFT code, 3 runs (108 to 200 atoms): 28 to 103 s each on one H200.", "PBEsol stresses of the perfect crystal, for its lattice, in the DFT code (1 atoms): 4 s on 16 vCPUs (AMD EPYC).", "PBEsol single point, with a search for lower electronic states, in the DFT code, 2 runs (108 atoms): 319 to 565 s each on 8 vCPUs (AMD EPYC).", "RPBE stresses of the perfect crystal, for its lattice, in the DFT code (1 atoms): 5 s on 16 vCPUs (AMD EPYC).", "RPBE single point, with a search for lower electronic states, in the DFT code, 2 runs (108 atoms): 466 to 758 s each on 8 vCPUs (AMD EPYC).", "r²SCAN relaxation, 8 runs (200 atoms): 145 to 2,428 s each on 16 vCPUs (AMD EPYC, AMD EPYC 9755, Intel Xeon).", "r²SCAN relaxation, in which at least one calculation stopped for want of memory: 1,004 s on 16 vCPUs (AMD EPYC).", "r²SCAN relaxation (200 atoms): 1,715 s on 32 vCPUs (Intel Xeon).", "r²SCAN relaxation, 6 runs (200 atoms): 14 to 38 s each on one H100.", "r²SCAN single point, with a search for lower electronic states, in the DFT code, 10 runs (200 atoms): 59 to 141 s each on one H100.", "PBEsol single point, with a search for lower electronic states, in the DFT code, 3 runs (200 atoms): 37 to 50 s each on one H100.", "PBEsol single point, with a search for lower electronic states, in the DFT code, 2 runs (200 atoms): 28 to 39 s each on one H200.", "RPBE single point, with a search for lower electronic states, in the DFT code, 3 runs (200 atoms): 43 to 68 s each on one H100.", "RPBE single point, with a search for lower electronic states, in the DFT code, 2 runs (200 atoms): 29 to 41 s each on one H200."]}